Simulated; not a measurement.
{"material": "P6₃/mmc InSe(0001) on R-3m Sr₃V₂O₈(0001)", "family": "junctions of semiconductors and insulators", "design": {"substrate": "Sr3V2O8", "film": "InSe", "fit": 1}, "method": "One abrupt interface between two stoichiometric slabs in vacuum, at 0 K, with the film strained to the substrate. Indices are on the axes of each space group's standard setting. Each crystal was relaxed beforehand in r²SCAN+rVV10 in VASP. The learned potential PET-MAD ranked its faces and endings, and with D3 chose the arrangement, and but for magnetic metals and some other magnets set the film's thinning and inner displacements and each slab's far face, which DFT holds as they are. r²SCAN+rVV10 in our DFT code (PAW, 480 eV, dipole correction) relaxed up to 6 Å on each side of the interface, and the same atoms of each slab alone, for up to three pairs of endings. The values are those of the pair with the highest work of separation less the cost of its two cuts, which is the potential's less what the bare slabs gain in DFT. Band edges are those of the unstrained bulk crystals in HSE06, plus any spin–orbit shift from r²SCAN in VASP, lined up by the atoms' potentials in each slab's middle, and followed to the interface along any field there.", "check_against_measurements": {"summary": "The valence offsets were compared with published measurements on 103 pairs, whatever face was measured, and the conduction offsets on 40, many of them derived from measured gaps. They were 0.91 and 0.93 eV off (root mean square). Half of the valence offsets were within 0.38 eV, but 19 missed by over 1 eV, and the worst by 3.9 eV. Sorted afterwards, those with a face that is said to be made neutral by a partly filled plane, or with a warning of a field, did no better than predicting no change, and those with a gap of over 6 eV were about 1.2 eV off. The work and the dipole are unchecked. About a fifth of the library was added after this comparison: most of its magnets, ordered alloys and semimetals, every crystal of over 24 atoms, and those with Pr, Nd or a noble gas.", "properties": {"valence offset": {"bar": "missed, with a mean error in a change of 0.92 eV, against a bar of 0.35 and 1.76 for predicting no change", "least_change_taken_as_resolved": "0.95 eV"}, "conduction offset": {"bar": "missed, with a mean error in a change of 0.70 eV, against a bar of 0.35 and 1.42 for predicting no change", "least_change_taken_as_resolved": "0.95 eV"}}}, "known_limit": "Our DFT code often warns that a k-mesh, which is shifted off Γ, lacks the crystal's symmetry. For 107 bulk crystals with that warning, the HSE06 gaps were within 0.1 eV of VASP's. Its effect on the slabs is untested.", "warnings": ["Nothing tests how far the two crystals would react in time, or whether this interface could be grown. Other faces, endings or oxygen contents can give very different values."], "substrate": {"formula": "Sr3V2O8", "space_group": "R-3m", "lattice_lengths_A": [5.579, 5.579, 20.135], "face": "(0001)", "cells_in_the_ending": 1, "outer_planes_before_relaxing": "Sr, O₃ at 0.6 Å, V at 1.2 Å, SrO at 2.5 Å", "on_the_relaxed_bare_face": "each element's outermost atom lies at a depth of 0.0 Å for Sr, 0.3 Å for O and 1.0 Å for V", "hse06_gap_eV": 5.23, "r2scan_rvv10_gap_without_spin_orbit_coupling_eV": 4.06, "spin_orbit_coupling_included": true, "bare_ionisation_energy_eV": 5.34, "bare_electron_affinity_eV": 0.11}, "film": {"formula": "InSe", "space_group": "P6_3/mmc", "lattice_lengths_A": [4.026, 4.026, 16.911], "face": "(0001)", "cells_in_the_ending": 1, "outer_planes_before_relaxing": "Se, In at 1.3 Å", "on_the_relaxed_bare_face": "each element's outermost atom lies at a depth of 0.0 Å for Se and 1.2 Å for In", "note": "The lattice lengths are the unstrained crystal's, and the bare levels the strained film's.", "hse06_gap_eV": 1.12, "r2scan_rvv10_gap_without_spin_orbit_coupling_eV": 0.81, "spin_orbit_coupling_included": true, "bare_ionisation_energy_eV": 5.75, "bare_electron_affinity_eV": 4.63}, "fit": "7 cells of InSe(0001) on 4 of Sr₃V₂O₈(0001), with [41-50] along [1-210], in 107.8 Å² and 240 atoms; the film is strained by +4.8% and +4.8% in the plane and −3.3% along its normal", "values": {"valence_offset_eV": 0.04, "conduction_offset_eV": -4.07, "work_of_separation_J_per_m2": 0.26, "shortest_distance_across_A": 3.19, "interface_dipole_eV": 0.45, "alignment": "between types I and II, as the two valence edges are nearly level"}, "standard_errors": {}, "definitions": {"valence_offset_eV": "The film's valence edge less the substrate's.", "conduction_offset_eV": "The film's conduction edge less the substrate's.", "work_of_separation_J_per_m2": "The energy to part the interface into two relaxed slabs, with the film still strained.", "shortest_distance_across_A": "The shortest distance between an atom of the substrate and one of the film.", "interface_dipole_eV": "How far joining raises the film's levels against the substrate's, from where a common vacuum level puts them."}, "search": ["the learned potential PET-MAD, with D3's dispersion, relaxed 32 placings, and has a work of separation of 0.35 J/m² for this one", "Sr₃V₂O₈ ends, before relaxing and in one cell of its face, in Sr, O₃ at 0.6 Å, V at 1.2 Å, SrO at 2.5 Å", "InSe ends, before relaxing and in one cell of its face, in Se, In at 1.3 Å"], "other_endings": [], "bonding": "shortest distance across 3.19 Å (Se–Sr, the film's atom first); contacts within 1.17 times their covalent radii and 0.7 Å of both atoms' shortest: Se–Sr 4.6 per nm² at 3.19–3.63 Å", "structure": {"cell_A": [[11.157, 0.0, 0.0], [-5.579, 9.663, 0.0], [0.0, 0.0, 56.0]], "symbols": "Sr O O O V O Sr O V O O O Sr Sr O O O V O Sr O V O O O Sr Sr O O O V O Sr O V O O O Sr Sr O O O V O Sr O V O O O Sr Sr O O O V O Sr O V O O O Sr Sr O O O V O Sr O V O O O Sr Sr O O O V O Sr O V O O O Sr Sr O O O V O Sr O V O O O Sr Sr O O O V O Sr O V O O O Sr Sr O O O V O Sr O V O O O Sr Sr O O O V O Sr O V O O O Sr Sr O O O V O Sr O V O O O Sr Se In In Se Se In In Se Se In In Se Se In In Se Se In In Se Se In In Se Se In In Se Se In In Se Se In In Se Se In In Se Se In In Se Se In In Se Se In In Se Se In In Se Se In In Se Se In In Se Se In In Se Se In In Se Se In In Se Se In In Se Se In In Se", "substrate_atoms": 156, "positions_from_the_learned_potential_A": [[11.06, 0.01, 6.62], [9.81, 2.18, 7.05], [1.51, 2.73, 7.25], [-0.37, 4.95, 6.86], [2.74, 1.61, 7.63], [2.98, 4.67, 8.9], [-0.16, 3.41, 9.04], [2.88, 1.29, 9.3], [2.78, 4.83, 10.58], [1.4, 3.99, 11.11], [-1.42, 4.08, 11.24], [-0.07, 1.63, 11.07], [2.79, 1.61, 11.72], [0.0, 3.22, 13.14], [1.4, 0.81, 13.73], [4.18, 0.81, 13.73], [2.79, 3.22, 13.73], [2.79, 4.83, 14.32], [-0.0, 3.22, 15.55], [2.79, 1.61, 15.78], [2.79, 4.83, 16.02], [-0.0, 3.22, 17.24], [4.18, 2.42, 17.83], [1.4, 2.42, 17.83], [2.79, 0.0, 17.83], [2.79, 4.83, 18.43], [2.79, 1.61, 19.85], [1.27, 4.05, 20.34], [-1.51, 3.95, 20.48], [-0.06, 1.58, 20.42], [-0.06, 3.19, 20.99], [2.59, 1.76, 22.21], [-5.31, 9.56, 22.48], [0.08, 3.19, 22.67], [2.88, 1.61, 23.87], [1.52, 0.86, 24.6], [4.25, 0.68, 24.28], [3.1, 3.15, 24.54], [0.01, 2.91, 25.02], [8.27, 4.84, 6.62], [7.02, 7.01, 7.05], [-1.28, 7.56, 7.25], [2.42, 0.12, 6.86], [-0.05, 6.44, 7.63], [0.19, 9.51, 8.9], [-2.95, 8.25, 9.04], [0.1, 6.12, 9.3], [5.57, 0.0, 10.58], [-1.39, 8.82, 11.11], [-4.21, 8.91, 11.24], [-2.86, 6.47, 11.07], [-0.0, 6.44, 11.72], [-2.79, 8.05, 13.14], [-1.39, 5.64, 13.73], [1.39, 5.64, 13.73], [-0.0, 8.05, 13.73], [0.0, 9.66, 14.32], [-2.79, 8.05, 15.55], [0.0, 6.44, 15.78], [0.0, 9.66, 16.02], [-2.79, 8.05, 17.24], [1.39, 7.25, 17.83], [-1.39, 7.25, 17.83], [0.0, 4.83, 17.83], [-0.0, 9.66, 18.43], [0.0, 6.44, 19.85], [-1.29, 8.79, 20.45], [-4.08, 8.88, 20.28], [-2.71, 6.43, 20.51], [-2.74, 8.08, 20.98], [0.31, 6.47, 22.28], [8.05, 4.78, 22.56], [-2.92, 8.34, 22.64], [-0.06, 6.39, 23.96], [-1.73, 6.15, 24.22], [0.87, 5.15, 24.66], [0.39, 7.89, 24.64], [-2.8, 8.22, 24.97], [5.48, 0.01, 6.62], [4.23, 2.18, 7.05], [7.09, 2.73, 7.25], [5.21, 4.95, 6.86], [8.32, 1.61, 7.63], [-2.6, 4.67, 8.9], [5.41, 3.41, 9.04], [8.46, 1.29, 9.3], [8.36, 4.83, 10.58], [6.98, 3.99, 11.11], [4.16, 4.08, 11.24], [5.51, 1.63, 11.07], [8.37, 1.61, 11.72], [5.58, 3.22, 13.14], [6.97, 0.81, 13.73], [9.76, 0.81, 13.73], [8.37, 3.22, 13.73], [8.37, 4.83, 14.32], [5.58, 3.22, 15.55], [8.37, 1.61, 15.78], [8.37, 4.83, 16.02], [5.58, 3.22, 17.24], [9.76, 2.42, 17.83], [6.97, 2.42, 17.83], [8.37, 0.0, 17.83], [8.37, 4.83, 18.43], [8.37, 1.61, 19.85], [6.85, 4.07, 20.33], [4.08, 3.93, 20.45], [5.55, 1.58, 20.43], [5.52, 3.2, 20.97], [8.13, 1.79, 22.2], [0.29, 9.51, 22.51], [5.64, 3.26, 22.66], [8.45, 1.65, 23.86], [7.11, 0.9, 24.61], [9.84, 0.74, 24.25], [8.66, 3.2, 24.53], [5.6, 2.94, 24.97], [2.69, 4.84, 6.62], [1.45, 7.01, 7.05], [4.3, 7.56, 7.25], [7.99, 0.12, 6.86], [5.53, 6.44, 7.63], [-5.39, 9.51, 8.9], [2.62, 8.25, 9.04], [5.67, 6.12, 9.3], [11.15, 0.0, 10.58], [4.19, 8.82, 11.11], [1.37, 8.91, 11.24], [2.72, 6.47, 11.07], [5.58, 6.44, 11.72], [2.79, 8.05, 13.14], [4.18, 5.64, 13.73], [6.97, 5.64, 13.73], [5.58, 8.05, 13.73], [5.58, 9.66, 14.32], [2.79, 8.05, 15.55], [5.58, 6.44, 15.78], [5.58, 9.66, 16.02], [2.79, 8.05, 17.24], [6.97, 7.25, 17.83], [4.18, 7.25, 17.83], [5.58, 4.83, 17.83], [5.58, 9.66, 18.43], [5.58, 6.44, 19.85], [4.3, 8.78, 20.43], [1.5, 8.86, 20.28], [2.86, 6.42, 20.53], [2.84, 8.07, 20.98], [5.92, 6.46, 22.26], [2.47, 4.71, 22.55], [2.69, 8.37, 22.63], [5.47, 6.39, 23.92], [3.81, 6.09, 24.13], [6.45, 5.23, 24.67], [5.78, 7.94, 24.6], [2.91, 8.25, 24.96], [2.05, 2.16, 49.38], [-0.34, 2.62, 48.22], [-0.34, 2.62, 45.42], [2.05, 2.16, 44.26], [-0.34, 2.62, 41.2], [2.05, 2.16, 40.04], [2.05, 2.15, 37.24], [-0.34, 2.61, 36.08], [2.05, 2.15, 33.03], [-0.35, 2.61, 31.92], [-0.35, 2.61, 29.12], [2.03, 2.16, 27.9], [9.22, 0.78, 49.38], [6.83, 1.24, 48.22], [6.83, 1.24, 45.42], [9.22, 0.78, 44.26], [6.83, 1.24, 41.2], [9.22, 0.78, 40.04], [9.22, 0.77, 37.24], [6.83, 1.23, 36.08], [9.22, 0.77, 33.03], [6.83, 1.22, 31.89], [6.84, 1.14, 29.09], [9.24, 0.75, 27.89], [-4.33, 7.68, 49.38], [4.44, 8.14, 48.22], [4.44, 8.14, 45.42], [-4.33, 7.68, 44.26], [4.44, 8.14, 41.2], [-4.33, 7.68, 40.04], [-4.32, 7.68, 37.24], [4.44, 8.14, 36.08], [-4.32, 7.67, 33.03], [4.44, 8.13, 31.9], [4.46, 8.13, 29.09], [-4.28, 7.68, 27.95], [-0.34, 9.06, 49.38], [-2.73, 9.52, 48.22], [-2.73, 9.52, 45.42], [-0.34, 9.06, 44.26], [-2.73, 9.52, 41.2], [-0.34, 9.06, 40.04], [-0.34, 9.06, 37.24], [-2.73, 9.52, 36.08], [-0.34, 9.06, 33.03], [-2.73, 9.52, 31.9], [-2.7, 9.54, 29.11], [-0.37, 9.05, 27.83], [2.85, 6.3, 49.38], [0.46, 6.76, 48.22], [0.46, 6.76, 45.42], [2.85, 6.3, 44.26], [0.46, 6.76, 41.2], [2.85, 6.3, 40.04], [2.85, 6.29, 37.24], [0.46, 6.76, 36.08], [2.85, 6.29, 33.03], [0.45, 6.75, 31.84], [0.45, 6.76, 29.01], [2.86, 6.32, 27.87], [6.03, 3.54, 49.38], [3.64, 4.0, 48.22], [3.64, 4.0, 45.42], [6.03, 3.54, 44.26], [3.64, 4.0, 41.2], [6.04, 3.54, 40.04], [6.04, 3.53, 37.24], [3.65, 3.99, 36.08], [6.04, 3.53, 33.03], [3.64, 4.0, 31.89], [3.58, 4.02, 29.09], [6.03, 3.51, 28.07], [-1.14, 4.92, 49.38], [7.63, 5.38, 48.22], [7.63, 5.38, 45.42], [-1.14, 4.92, 44.26], [7.63, 5.38, 41.2], [-1.14, 4.92, 40.04], [-1.14, 4.91, 37.24], [7.63, 5.38, 36.08], [-1.14, 4.91, 33.03], [7.64, 5.37, 31.88], [7.71, 5.38, 29.07], [-1.11, 4.87, 27.84]], "relaxed_positions_A": [[11.06, 0.01, 6.62], [9.81, 2.18, 7.05], [1.51, 2.73, 7.25], [-0.37, 4.95, 6.86], [2.74, 1.61, 7.63], [2.98, 4.67, 8.9], [-0.16, 3.41, 9.04], [2.88, 1.29, 9.3], [2.78, 4.83, 10.58], [1.4, 3.99, 11.11], [-1.42, 4.08, 11.24], [-0.07, 1.63, 11.07], [2.79, 1.61, 11.72], [0.0, 3.22, 13.14], [1.4, 0.81, 13.73], [4.18, 0.81, 13.73], [2.79, 3.22, 13.73], [2.79, 4.83, 14.32], [0.0, 3.22, 15.55], [2.79, 1.61, 15.78], [2.79, 4.83, 16.02], [0.0, 3.22, 17.24], [4.18, 2.42, 17.83], [1.4, 2.42, 17.83], [2.79, 0.0, 17.83], [2.79, 4.83, 18.43], [2.79, 1.61, 19.85], [1.27, 4.05, 20.36], [-1.5, 3.95, 20.49], [-0.05, 1.58, 20.45], [-0.06, 3.2, 21.0], [2.6, 1.76, 22.24], [-5.32, 9.56, 22.47], [0.08, 3.23, 22.69], [2.88, 1.6, 23.91], [1.52, 0.84, 24.64], [4.26, 0.68, 24.32], [3.08, 3.14, 24.6], [0.03, 2.9, 24.99], [8.27, 4.84, 6.62], [7.02, 7.01, 7.05], [-1.28, 7.56, 7.25], [2.42, 0.12, 6.86], [-0.05, 6.44, 7.63], [0.19, 9.51, 8.9], [-2.95, 8.25, 9.04], [0.1, 6.12, 9.3], [5.57, 0.0, 10.58], [-1.39, 8.82, 11.11], [-4.21, 8.91, 11.24], [-2.86, 6.47, 11.07], [0.0, 6.44, 11.72], [-2.79, 8.05, 13.14], [-1.39, 5.64, 13.73], [1.39, 5.64, 13.73], [0.0, 8.05, 13.73], [0.0, 9.66, 14.32], [-2.79, 8.05, 15.55], [0.0, 6.44, 15.78], [0.0, 9.66, 16.02], [-2.79, 8.05, 17.24], [1.39, 7.25, 17.83], [-1.39, 7.25, 17.83], [0.0, 4.83, 17.83], [0.0, 9.66, 18.43], [0.0, 6.44, 19.85], [-1.28, 8.79, 20.48], [-4.07, 8.88, 20.29], [-2.72, 6.43, 20.53], [-2.74, 8.08, 20.99], [0.33, 6.46, 22.33], [8.07, 4.77, 22.55], [-2.94, 8.34, 22.65], [-0.04, 6.39, 24.01], [-1.72, 6.14, 24.25], [0.88, 5.15, 24.74], [0.38, 7.89, 24.7], [-2.81, 8.2, 24.94], [5.48, 0.01, 6.62], [4.23, 2.18, 7.05], [7.09, 2.73, 7.25], [5.21, 4.95, 6.86], [8.32, 1.61, 7.63], [-2.6, 4.67, 8.9], [5.41, 3.41, 9.04], [8.46, 1.29, 9.3], [8.36, 4.83, 10.58], [6.98, 3.99, 11.11], [4.16, 4.08, 11.24], [5.51, 1.63, 11.07], [8.37, 1.61, 11.72], [5.58, 3.22, 13.14], [6.97, 0.81, 13.73], [9.76, 0.81, 13.73], [8.37, 3.22, 13.73], [8.37, 4.83, 14.32], [5.58, 3.22, 15.55], [8.37, 1.61, 15.78], [8.37, 4.83, 16.02], [5.58, 3.22, 17.24], [9.76, 2.42, 17.83], [6.97, 2.42, 17.83], [8.37, 0.0, 17.83], [8.37, 4.83, 18.43], [8.37, 1.61, 19.85], [6.86, 4.07, 20.35], [4.08, 3.93, 20.46], [5.56, 1.58, 20.46], [5.53, 3.21, 20.98], [8.15, 1.8, 22.24], [0.29, 9.52, 22.51], [5.64, 3.29, 22.67], [8.45, 1.66, 23.9], [7.11, 0.89, 24.65], [9.85, 0.75, 24.29], [8.65, 3.2, 24.59], [5.6, 2.94, 24.95], [2.69, 4.84, 6.62], [1.45, 7.01, 7.05], [4.3, 7.56, 7.25], [7.99, 0.12, 6.86], [5.53, 6.44, 7.63], [-5.39, 9.51, 8.9], [2.62, 8.25, 9.04], [5.67, 6.12, 9.3], [11.15, 0.0, 10.58], [4.19, 8.82, 11.11], [1.37, 8.91, 11.24], [2.72, 6.47, 11.07], [5.58, 6.44, 11.72], [2.79, 8.05, 13.14], [4.18, 5.64, 13.73], [6.97, 5.64, 13.73], [5.58, 8.05, 13.73], [5.58, 9.66, 14.32], [2.79, 8.05, 15.55], [5.58, 6.44, 15.78], [5.58, 9.66, 16.02], [2.79, 8.05, 17.24], [6.97, 7.25, 17.83], [4.18, 7.25, 17.83], [5.58, 4.83, 17.83], [5.58, 9.66, 18.43], [5.58, 6.44, 19.85], [4.3, 8.78, 20.45], [1.5, 8.86, 20.3], [2.86, 6.42, 20.55], [2.85, 8.07, 20.99], [5.9, 6.46, 22.3], [2.49, 4.7, 22.55], [2.69, 8.38, 22.65], [5.48, 6.39, 23.96], [3.82, 6.06, 24.19], [6.47, 5.24, 24.74], [5.75, 7.94, 24.63], [2.93, 8.25, 24.93], [2.05, 2.16, 49.34], [-0.34, 2.62, 48.18], [-0.34, 2.61, 45.38], [2.05, 2.15, 44.22], [-0.34, 2.61, 41.16], [2.05, 2.15, 40.0], [2.05, 2.15, 37.2], [-0.34, 2.61, 36.04], [2.05, 2.15, 32.99], [-0.35, 2.61, 31.87], [-0.35, 2.62, 29.08], [2.02, 2.16, 27.88], [9.22, 0.78, 49.34], [6.83, 1.24, 48.18], [6.83, 1.23, 45.38], [9.22, 0.77, 44.22], [6.83, 1.23, 41.16], [9.22, 0.77, 40.0], [9.22, 0.77, 37.2], [6.83, 1.23, 36.04], [9.22, 0.77, 32.99], [6.83, 1.22, 31.84], [6.83, 1.15, 29.04], [9.22, 0.76, 27.87], [-4.33, 7.68, 49.34], [4.44, 8.14, 48.18], [4.44, 8.13, 45.38], [-4.33, 7.67, 44.22], [4.44, 8.13, 41.16], [-4.33, 7.67, 40.0], [-4.33, 7.67, 37.2], [4.44, 8.13, 36.04], [-4.33, 7.67, 32.99], [4.44, 8.13, 31.84], [4.44, 8.13, 29.05], [-4.3, 7.68, 27.92], [-0.34, 9.06, 49.34], [-2.73, 9.52, 48.18], [-2.74, 9.51, 45.38], [-0.34, 9.05, 44.22], [-2.73, 9.51, 41.16], [-0.34, 9.05, 40.0], [-0.34, 9.05, 37.2], [-2.73, 9.51, 36.04], [-0.34, 9.05, 32.99], [-2.73, 9.52, 31.85], [-2.71, 9.53, 29.07], [-0.37, 9.06, 27.8], [2.84, 6.3, 49.34], [0.45, 6.76, 48.18], [0.45, 6.75, 45.38], [2.84, 6.29, 44.22], [0.45, 6.75, 41.16], [2.84, 6.29, 40.0], [2.85, 6.29, 37.2], [0.46, 6.75, 36.04], [2.85, 6.29, 32.99], [0.45, 6.75, 31.79], [0.44, 6.76, 28.96], [2.85, 6.32, 27.84], [6.03, 3.54, 49.34], [3.64, 4.0, 48.18], [3.64, 3.99, 45.38], [6.03, 3.53, 44.22], [3.64, 3.99, 41.16], [6.03, 3.53, 40.0], [6.03, 3.53, 37.2], [3.64, 3.99, 36.04], [6.03, 3.53, 32.99], [3.64, 4.0, 31.84], [3.57, 4.01, 29.04], [6.02, 3.52, 28.06], [-1.14, 4.92, 49.34], [7.63, 5.38, 48.18], [7.63, 5.37, 45.38], [-1.14, 4.91, 44.22], [7.63, 5.37, 41.16], [-1.14, 4.91, 40.0], [-1.14, 4.91, 37.2], [7.63, 5.37, 36.04], [-1.14, 4.91, 32.99], [7.63, 5.37, 31.83], [7.7, 5.39, 29.03], [-1.12, 4.88, 27.81]], "largest_force_eV_per_A": 0.012}, "run_times": ["structure search with the learned potential PET-MAD and D3 (240 atoms): 673 s on 16 vCPUs (AMD EPYC).", "r²SCAN+rVV10 potentials and edges of a bulk crystal in our DFT code, 2 runs (8 to 13 atoms): 8 to 11 s each on 16 vCPUs (AMD EPYC, Intel Xeon).", "HSE06 band edges of a bulk crystal in our DFT code, 2 runs (8 to 13 atoms): 14 to 22 s each on 16 vCPUs (AMD EPYC, Intel Xeon).", "r²SCAN+rVV10 relaxation of a slab in our DFT code, 3 runs (84 to 240 atoms): 59 to 1,501 s each on 16 vCPUs (Intel Xeon).", "r²SCAN+rVV10 single point of a slab in our DFT code, 3 runs (84 to 240 atoms): 67 to 411 s each on 16 vCPUs (Intel Xeon)."]}